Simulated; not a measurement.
{"property": "binding of a point defect to a dislocation", "host": "Mo", "host_structure": "bcc", "dislocation": "1/2⟨111⟩ edge dislocation", "burgers_vector": "1/2⟨111⟩, 2.71 Å long", "line": "⟨112⟩", "glide_plane": "{110}", "defect": "Zr in place of Mo", "series": ["Substitutes for Mo, and its vacancy, at the 1/2⟨111⟩ edge dislocation in Mo, by defect", "Zr in place of Mo at the dislocations of Mo, by dislocation", "Substitutional Zr at the 1/2⟨111⟩ edge dislocation in bcc elements, by host"], "definition": "The defect's energy in the perfect crystal less that at its best place found at the core, each over the same cell without it, so that a positive value means attraction. The defect is defined by the atoms added and removed, and may take any shape.", "cell": "A periodic cell of 609 atoms, 7.7 Å long along the line, has two straight dislocations of opposite sign. Each lies 24 Å from the nearest other, and the cell was strained to cancel its mean normal stresses across the line, which leaves shear stresses of up to 0.1 GPa. One dislocation takes the defect.", "method": "Plane-wave PAW DFT in our DFT code, at 0 K, with no vibrations or spin–orbit coupling. Every run has a cutoff of 330 eV (the middle of its fade, and below the program's default for many elements) and Gaussian smearing of 0.25 eV. PBEsol relaxed the structures, at its own lattice. The values in r²SCAN and RPBE are single points on those, scaled to each one's own volume. Each supercell's energy follows our DFT code's search for lower electronic states, magnetic ones included. The reference is a perfect supercell of 216 atoms with the same length along the line. Forces are under 0.02 eV/Å, with the atoms over 11 Å across the line from the defect held, on a 1×1×2 k-mesh that is shifted by a quarter step. Half-shifted meshes of 2×2×8 and 3×3×8 in the two cells, run from the same moments with no new search, change PBEsol's binding by +0.05 eV, which is added to each method's value. They also decide between places within 0.08 eV.", "search": "At the core the learned potential PET-MAD made 48 relaxations, from unlike sites and from random leaps. DFT relaxed 5 structures: the lowest of those and some sites picked for their strain or bonding. The perfect crystal was searched likewise, with 1 in DFT.", "known_errors": "This kind of calculation narrowly missed its check against measurements. r²SCAN gave 9 of 13 bindings within a factor of 1.5 (median error 18%), while H in Al, N in Fe, O in Ta and Ag in Al were 36 to 70% too weak. Differences between like cases had 13 of 16 signs right, but a median error of 53%, where 50% was allowed. That covers only the hosts Al, Fe, Ni, Cu, Ag, Ta and W. In a test with embedded-atom potentials, this cell bound a vacancy 6% more strongly in W and 2% more strongly in Fe than a cell over twice as wide. In 5 DFT repeats, a line at least half as long again changed the binding by 0.015 eV (3%) on average. In 11 random cases, a search twice as wide and from another seed changed none by over 0.03 eV (3%). On nine bindings in Al, Cu, Mo and W, eight of them in smaller cells, r²SCAN in VASP differed by 0.012 eV (2%) on average, and by at most 0.035 eV (9%). On 27 in Al, Nb and Ta it differed by 0.029 eV (4%) on average, and most for Fe, whose moments differed too: by 0.12 eV (14%) in Ta, and by 0.23 eV in Nb, where our DFT code found no binding. In 58 tests of r²SCAN, PBEsol and RPBE on small cells, these settings gave forces within 0.5% of those at 600 eV with the default cores.", "binding_energy_eV": {"PBEsol": 0.94, "r²SCAN": 1.03, "RPBE": 0.92}, "agreement": "All find attraction. They span 0.11 eV, or 11% of their mean size.", "by_place": {"about": "PBEsol's binding at each unlike place that it relaxed, on the relaxations' mesh, plus the finer meshes' change of the best place's binding. So the other rows can be 0.1 eV off.", "columns": ["x from the core's middle (Å)", "y", "the clean site's volume (% over the crystal's)", "nearest atoms", "binding (eV)"], "rows": [[0.3, 1.7, 15.5, "14 Mo at 2.77–3.37 Å", 0.94], [-0.7, 1.7, 15.0, "14 Mo at 2.77–3.37 Å", 0.92], [-4.7, -13.9, 0.0, "14 Mo at 2.75–3.17 Å", -0.01, "between the dislocations"], [-0.2, -2.8, -4.9, "14 Mo at 2.63–3.11 Å", -0.38], [-1.7, -0.5, -2.7, "10 Mo at 2.51–3.12 Å", -0.39]]}, "structures_in_PBEsol": {"about": "Of the main states. Atoms are given in Å from the guest, with z along the line, and at the core y normal to {110}. The crystal's nearest neighbours are 2.71 Å apart. A Löwdin charge depends on its basis, and suits only a comparison of the two places.", "clean_core": {"atoms_unlike_the_crystal's_by_common_neighbour_analysis_in_7.67_ang_of_line": {"other": 12}}, "at_the_core": {"ang_from_the_core's_middle": 1.7, "side": "away from the extra half-plane (stretched)", "clean_site's_Voronoi_volume_percent_over_the_crystal's": 15.5, "nearest_atoms": "14 Mo at 2.77–3.37 Å", "ang_off_its_site": 0.13, "host_atoms_that_moved_over_0.3_bonds": 0, "Lowdin_charge_e": 0.0, "moment_added_to_the_cell_muB": 0.0, "atoms": ["Zr 0.00 0.00 0.00", "Mo 1.00 2.23 -1.31", "Mo -1.02 2.22 1.31", "Mo 0.36 -2.41 1.32", "Mo -0.42 -2.41 -1.33", "Mo 1.23 0.07 2.65", "Mo -1.23 0.06 -2.66", "Mo 3.21 0.17 0.04", "Mo 1.98 2.21 1.29", "Mo -3.24 0.15 -0.05", "Mo -1.99 2.21 -1.30", "Mo 2.01 -2.23 -1.23", "Mo -2.08 -2.24 1.22", "Mo 2.22 0.12 -2.53", "Mo -2.24 0.11 2.52", "Mo 2.82 -2.14 1.31", "Mo -2.89 -2.16 -1.32"]}, "in_the_perfect_crystal": {"nearest_atoms": "14 Mo at 2.75–3.15 Å", "ang_off_its_site": 0.0, "host_atoms_that_moved_over_0.3_bonds": 0, "Lowdin_charge_e": -0.11, "moment_added_to_the_cell_muB": 0.0, "atoms": ["Zr 0.00 0.00 0.00", "Mo 0.93 0.00 2.59", "Mo -0.93 0.00 -2.59", "Mo -0.92 2.25 1.30", "Mo 0.92 -2.25 -1.30", "Mo 0.92 2.25 -1.30", "Mo -0.92 -2.25 1.30", "Mo 2.76 0.00 0.00", "Mo -2.76 0.00 0.00", "Mo 1.82 2.23 1.28", "Mo -1.82 -2.23 -1.28", "Mo -1.82 2.23 -1.28", "Mo 1.82 -2.23 1.28", "Mo -1.82 0.00 2.58", "Mo 1.82 0.00 -2.58"]}}, "run_times": ["PBEsol relaxation of the host alone in the dipole's cell, with a search for lower electronic states, in our DFT code (609 atoms): 185 s on one H200.", "a search of a defect's sites and shapes, with the learned potential PET-MAD, 2 runs (216 to 609 atoms): 58 to 169 s each on 16 vCPUs (AMD EPYC).", "PBEsol relaxation of the defect in the dipole's cell, with a search for lower electronic states, in our DFT code (609 atoms): 189 s on one H100.", "PBEsol relaxation of the defect in the dipole's cell, with a search for lower electronic states, in our DFT code, 4 runs (609 atoms): 177 to 251 s each on one H200.", "PBEsol single point of the host alone in the dipole's cell, on a finer mesh, in our DFT code (609 atoms): 98 s on one H100.", "PBEsol single point of the defect in the dipole's cell, on a finer mesh, in our DFT code (609 atoms): 98 s on one H100.", "PBEsol single point of the defect in the dipole's cell, on a finer mesh, in our DFT code (609 atoms): 85 s on one H200.", "r²SCAN single point of the defect in the dipole's cell, with a search for lower electronic states, in our DFT code (609 atoms): 372 s on one H100.", "r²SCAN single point of the host alone in the dipole's cell, with a search for lower electronic states, in our DFT code (609 atoms): 339 s on one H100.", "RPBE single point of the defect in the dipole's cell, with a search for lower electronic states, in our DFT code (609 atoms): 164 s on one H200.", "RPBE single point of the host alone in the dipole's cell, with a search for lower electronic states, in our DFT code (609 atoms): 151 s on one H200.", "PBEsol relaxation of the host alone in the perfect supercell, with a search for lower electronic states, in our DFT code (216 atoms): 730 s on 16 vCPUs (AMD EPYC).", "PBEsol relaxation of the defect in the perfect supercell, with a search for lower electronic states, in our DFT code (216 atoms): 1,380 s on 16 vCPUs (AMD EPYC).", "PBEsol single point of the host alone in the perfect supercell, on a finer mesh, in our DFT code (216 atoms): 25 s on one H200.", "PBEsol single point of the defect in the perfect supercell, on a finer mesh, in our DFT code (216 atoms): 26 s on one H100.", "r²SCAN single point of the defect in the perfect supercell, with a search for lower electronic states, in our DFT code (216 atoms): 2,108 s on 16 vCPUs (AMD EPYC).", "r²SCAN single point of the host alone in the perfect supercell, with a search for lower electronic states, in our DFT code (216 atoms): 1,361 s on 16 vCPUs (AMD EPYC).", "RPBE single point of the defect in the perfect supercell, with a search for lower electronic states, in our DFT code (216 atoms): 1,375 s on 16 vCPUs (AMD EPYC).", "RPBE single point of the host alone in the perfect supercell, with a search for lower electronic states, in our DFT code (216 atoms): 723 s on 16 vCPUs (AMD EPYC)."]}